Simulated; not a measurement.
{"formula": "Y7Au2S2", "space_group": "Imm2", "property": "Bader charges", "method": {"name": "r²SCAN, with Bader's analysis of an all-electron density by linearised augmented plane waves (LAPW), on the structure that was relaxed by PAW", "program": "The DFT code, after a first analysis in the DFT code", "known_error": "LAPW is used since a first analysis by PAW showed a very flat density between the atoms. There a small change of the density can create, remove or multiply the electrons outside the atoms, and the DFT code warns that even a small error or strain can change an atom's charge by over 1 e. We give no figure for LAPW's own error, and these values are for one functional, one volume and one k-mesh, and for its default basis. A larger basis can still change or remove a faint maximum."}, "notes": ["Sites are numbered by element in the order of the structure's list, and are given only where an element's atoms differ by 0.05 e or more.", "A Bader charge is not an oxidation state: in a salt it's usually smaller, and in an alloy it also counts how the atoms share the space.", "Our own script averages the atoms' charges, and gives any maximum of the density on a bond between two like atoms of a non-metal or metalloid to those atoms.", "Electrons between the atoms, as in an electride, count as an atom's unless the density has a maximum there.", "The values leave out spin–orbit coupling.", "The remaining notes are on the crystal's structure and ground state.", "r²SCAN can give a metal moments that are too large, or that the real one lacks, and can choose the wrong order."], "caution": "The crystal's structure or ground state is in some doubt; see the notes after the results.", "structure": {"cell": {"a": 3.897, "b": 15.081, "c": 9.453}, "sites": [["Y", "2a", 0, 0, 0], ["Y", "4d", 0, 0.1107, 0.3972], ["Y", "4d", 0, 0.3174, 0.6045], ["Y", "4d", 0, 0.373, 0.2359], ["Au", "4d", 0, 0.2385, 0.8982], ["S", "2a", 0, 0, 0.6497], ["S", "2b", 0, 0.5, 0.7438]], "relaxed_in": "r²SCAN", "starting_structure": "a guess, made by putting other elements into a structure that a learned potential had relaxed, and scaling its cell"}, "values": {"mean_charges_e": {"Y": 1.34, "Au": -2.84, "S": -1.72}, "charges_of_unlike_sites_e": {"Y1": 0.98, "Y2": 1.43, "Y3": 1.3, "Y4": 1.47}, "mean_basin_volumes_Å3": {"Y": 19.7, "Au": 39.8, "S": 29.0}, "electrons_outside_the_atoms_per_formula_unit": 0.24}, "ground_state": {"method": "r²SCAN", "program": "dft", "energy_above_hull_meV_per_atom": 97, "magnetic_order": "ferromagnetic", "kind_of_order_is_decided_in_this_method": false}, "notes_on_the_results": {"notes": ["The density has maxima away from the nuclei, whose 0.24 electrons per formula unit belong to no atom.", "Those maxima are faint: on the way to a nearby nucleus the density falls by at most 0.068%. The charges of a formula unit's atoms add up to the electrons outside the atoms, and so depend on them too.", "Without the faint maxima, the charge of one of Y's sites would be about 0.16 e lower, by a rough estimate that shares each maximum equally among its nearest atoms.", "No other run in this record confirms LAPW's figures.", "The LAPW run was spin-polarised, and its cell of 11 atoms ended with an absolute magnetisation of 3.61 μB, for the first analysis's 3.60.", "The remaining notes are on the crystal's structure and ground state.", "The magnetic order is undecided, since the lowest states are too close to rank with confidence."]}, "run_times": {"this_property": ["r²SCAN single point with Bader charges (11 atoms, 384 k-points, spin-polarised): 6.2 min on 16 vCPUs (AMD EPYC).", "r²SCAN all-electron LAPW single point with Bader charges (11 atoms, 384 k-points, spin-polarised): 7.8 min on 16 vCPUs (Intel Xeon).", "Together these used 3.7 vCPU-hours."]}}